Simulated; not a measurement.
{"formula": "YGeF7", "space_group": "P2_1/c", "property": "orbital make-up of the electronic states", "method": {"name": "r²SCAN, with Löwdin's projections of the states", "program": "our DFT code", "known_error": "In our tests on 61 crystals, our DFT code and VASP agreed within 0.05 eV on a centre and 1 point on a share nine times in ten, but another choice of orbitals often changes a share by 10 to 60% of itself, and typically moves a centre by 0.1 eV, or by 0.3 for an early metal's d and 0.7 for a metal's p."}, "notes": ["Our DFT code projects the states on free atoms' orbitals, made orthogonal by Löwdin's method, and our own script averages over energy, so counts and shares are approximate.", "A shell's centre is the mean energy of the middle 80% of its filled states, over all its element's atoms, and its marks are the means around their 10% and 90% points. Its count includes its share of the bonds, so a formally empty shell has one too.", "What a shell has below the lowest energy that is counted, as in the 2s bands of N, O and F, is left out, so its count can be short.", "Energies are from the valence-band top, and states are counted down to −12 eV, or −17 for Ge 4s. A shell may have gaps between its marks, so its centre is a mean and needn't be a level. Weight in a distant band can pull a mark far out, and the centre too.", "The shares of the highest filled and the lowest empty state are means over any states that are degenerate with them. Those within 0.3 eV can differ, since a flatter band nearby can outweigh that state.", "The rest of the states lies in shells that aren't named, such as most elements' outer s, or in no orbital, as between the atoms. At the lowest empty state it is so large that the named shells are a poor description. Most metals' empty p shells aren't projected on, so their neighbours' counts and shares take in part of that weight.", "The d shell of Y is wide enough to take in part of the neighbours' states, so its weight in the filled states can be too high.", "The remaining notes are on the crystal's structure and ground state.", "The gap of a halide in r²SCAN is typically 25 to 35% too narrow, by our tests."], "caution": "The crystal's structure or ground state is in some doubt; see the notes after the results.", "values": {"filled_shells": {"Y 4d": {"electrons_per_atom": 0.9, "centre_eV": -2.4, "lower_mark_eV": -4.3, "upper_mark_eV": -1.0}, "Ge 4s": {"electrons_per_atom": 0.5, "centre_eV": -6.83, "lower_mark_eV": -7.0, "upper_mark_eV": -6.8}, "Ge 4p": {"electrons_per_atom": 0.7, "centre_eV": -4.1, "lower_mark_eV": -4.4, "upper_mark_eV": -2.8}, "F 2p": {"electrons_per_atom": 5.6, "centre_eV": -1.67, "lower_mark_eV": -4.2, "upper_mark_eV": -0.4}}, "shares_within_0.3_eV_of_the_valence_band_top_percent": {"F 2p": 99, "Y 4d": 1}, "shares_within_0.3_eV_of_the_conduction_band_bottom_percent": {"Ge 4s": 41, "F 2p": 18, "Y 4d": 5, "the rest": 35}, "shares_of_the_highest_filled_state_percent": {"F 2p": 99}, "shares_of_the_lowest_empty_state_percent": {"Ge 4s": 39, "F 2p": 16, "Y 4d": 2, "the rest": 43}}, "structure": {"cell": {"a": 8.625, "b": 5.324, "c": 11.562, "beta": 118.06}, "sites": [["Y", "4e", 0.189, 0.2391, 0.2636], ["Ge", "4e", 0.2746, 0.7423, 0.0428], ["F", "4e", 0.0352, 0.606, 0.7258], ["F", "4e", 0.0394, 0.7383, 0.9526], ["F", "4e", 0.2612, 0.5531, 0.1678], ["F", "4e", 0.2724, 0.0182, 0.1315], ["F", "4e", 0.2827, 0.042, 0.4604], ["F", "4e", 0.2923, 0.5665, 0.4217], ["F", "4e", 0.4904, 0.2301, 0.3635]], "relaxed_in": "r²SCAN", "starting_structure": "a guess, made by putting other elements into another crystal's structure, and relaxing or resizing it with learned potentials"}, "ground_state": {"method": "r²SCAN", "program": "our DFT code", "energy_above_hull_meV_per_atom": 0, "magnetic_order": "none"}, "notes_on_the_results": {"notes": ["The remaining notes are on the crystal's structure and ground state.", "Learned potentials relaxed some other structures of this formula and put them higher, and DFT didn't calculate them, so one may still be lower."]}, "run_times": {"this_property": ["Our DFT code, r²SCAN single point with density of states (36 atoms, 45 k-points, 462-point k-mesh for the density of states): 75 s on 16 vCPUs (AMD EPYC)."]}}